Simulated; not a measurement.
{"material": "R3m MoS₂(0001) on Pnma LaFeO₃(110)", "family": "junctions of semiconductors and insulators", "design": {"substrate": "LaFeO3", "film": "MoS2 R3m", "fit": 1}, "method": "One abrupt interface between two stoichiometric slabs in vacuum, at 0 K, with the film strained to the substrate. Indices are on the axes of each space group's standard setting. Each crystal was relaxed beforehand in r²SCAN+rVV10 in VASP. The learned potential PET-MAD ranked its faces and endings, and with D3 chose the arrangement, and but for magnetic metals and some other magnets set the film's thinning and inner displacements and each slab's far face, which DFT holds as they are. r²SCAN+rVV10 in our DFT code (PAW, 480 eV, dipole correction) relaxed up to 6 Å on each side of the interface, and the same atoms of each slab alone, for up to three pairs of endings. The values are those of the pair with the highest work of separation less the cost of its two cuts, which is the potential's less what the bare slabs gain in DFT. Band edges are those of the unstrained bulk crystals in HSE06, plus any spin–orbit shift from r²SCAN in VASP, lined up by the atoms' potentials in each slab's middle, and followed to the interface along any field there.", "check_against_measurements": {"summary": "The valence offsets were compared with published measurements on 103 pairs, whatever face was measured, and the conduction offsets on 40, many of them derived from measured gaps. They were 0.91 and 0.93 eV off (root mean square). Half of the valence offsets were within 0.38 eV, but 19 missed by over 1 eV, and the worst by 3.9 eV. Sorted afterwards, those with a face that is said to be made neutral by a partly filled plane, or with a warning of a field, did no better than predicting no change, and those with a gap of over 6 eV were about 1.2 eV off. The work and the dipole are unchecked. About a fifth of the library was added after this comparison: most of its magnets, ordered alloys and semimetals, every crystal of over 24 atoms, and those with Pr, Nd or a noble gas.", "properties": {"valence offset": {"bar": "missed, with a mean error in a change of 0.92 eV, against a bar of 0.35 and 1.76 for predicting no change", "least_change_taken_as_resolved": "0.95 eV"}, "conduction offset": {"bar": "missed, with a mean error in a change of 0.70 eV, against a bar of 0.35 and 1.42 for predicting no change", "least_change_taken_as_resolved": "0.95 eV"}}}, "known_limit": "Our DFT code often warns that a k-mesh, which is shifted off Γ, lacks the crystal's symmetry. For 107 bulk crystals with that warning, the HSE06 gaps were within 0.1 eV of VASP's. Its effect on the slabs is untested.", "warnings": ["HSE06 can miss a magnet's gap by over 1 eV. It makes those of iron(III)'s and chromium(III)'s oxides too wide, and those of manganese(II)'s compounds too narrow.", "Nothing tests how far the two crystals would react in time, or whether this interface could be grown. Other faces, endings or oxygen contents can give very different values."], "caution": "Some of these results are doubtful; see the notes after them.", "substrate": {"formula": "LaFeO3", "space_group": "Pnma", "lattice_lengths_A": [5.544, 7.82, 5.533], "face": "(110)", "cells_in_the_ending": 1, "outer_planes_before_relaxing": "LaO₂, O at 0.4 Å, Fe₂ at 1.2 Å, LaO₃ at 2.2 Å (the cut goes through a plane of La₂O₅, and leaves it partly filled, with LaO₂)", "on_the_relaxed_bare_face": "each element's outermost atom lies at a depth of 0.0 Å for O, 0.0 Å for La and 1.0 Å for Fe", "space_group_note": "The group is that without the spins. The cell was relaxed in a magnetic order of lower symmetry.", "hse06_gap_eV": 3.66, "r2scan_rvv10_gap_without_spin_orbit_coupling_eV": 1.7, "spin_orbit_coupling_included": false, "bare_ionisation_energy_eV": 6.02, "bare_electron_affinity_eV": 2.36}, "film": {"formula": "MoS2", "space_group": "R3m", "lattice_lengths_A": [3.178, 3.178, 18.608], "face": "(0001)", "cells_in_the_ending": 1, "outer_planes_before_relaxing": "S, Mo at 1.6 Å", "on_the_relaxed_bare_face": "each element's outermost atom lies at a depth of 0.0 Å for S and 1.6 Å for Mo", "note": "The lattice lengths are the unstrained crystal's, and the bare levels the strained film's.", "hse06_gap_eV": 1.41, "r2scan_rvv10_gap_without_spin_orbit_coupling_eV": 1.02, "spin_orbit_coupling_included": true, "bare_ionisation_energy_eV": 5.76, "bare_electron_affinity_eV": 4.35}, "fit": "6 cells of MoS₂(0001) on 1 of LaFeO₃(110), with [10-10] along [001], in 53.0 Å² and 152 atoms; the film is strained by +0.5% and +0.5% in the plane and +0.1% along its normal", "values": {"valence_offset_eV": 0.43, "conduction_offset_eV": -1.82, "work_of_separation_J_per_m2": 0.39, "shortest_distance_across_A": 3.05, "interface_dipole_eV": 0.17, "alignment": "straddling (type I), with the lower conduction edge in MoS₂ and the higher valence edge in MoS₂"}, "standard_errors": {"valence_offset_eV": 0.09, "conduction_offset_eV": 0.09, "interface_dipole_eV": 0.14, "shortest_distance_across_A": 0.03}, "definitions": {"valence_offset_eV": "The film's valence edge less the substrate's.", "conduction_offset_eV": "The film's conduction edge less the substrate's.", "work_of_separation_J_per_m2": "The energy to part the interface into two relaxed slabs, with the film still strained.", "shortest_distance_across_A": "The shortest distance between an atom of the substrate and one of the film.", "interface_dipole_eV": "How far joining raises the film's levels against the substrate's, from where a common vacuum level puts them.", "standard_errors": "Rough allowances for tied endings, a field in a slab, charge in r²SCAN's bands or a semimetal's gap on the k-mesh. They aren't statistical, and leave out the method's own error."}, "search": ["the learned potential PET-MAD, with D3's dispersion, relaxed 48 placings of 3 pairs of endings, and has a work of separation of 0.48 J/m² for this one", "LaFeO₃ ends, before relaxing and in one cell of its face, in LaO₂, O at 0.4 Å, Fe₂ at 1.2 Å, LaO₃ at 2.2 Å (the cut goes through a plane of La₂O₅, and leaves it partly filled, with LaO₂)", "MoS₂ ends, before relaxing and in one cell of its face, in S, Mo at 1.6 Å", "the potential has no spin, and was given Ga in place of Fe"], "other_endings": ["in the same DFT with LaFeO₃ ending in another arrangement of the same planes, which ranks 0.05 J/m² behind: valence offset +0.29 eV, conduction offset −1.96 eV, dipole +0.28 eV and work of separation 0.39 J/m², with a bare ionisation energy of 5.78 eV for LaFeO₃ and S–O nearest across (its joined cell's furthest atom, of O, moved 0.91 Å)", "in the same DFT with LaFeO₃ ending in LaO₂, O at 0.5 Å, Fe₂ at 1.3 Å, LaO₃ at 2.3 Å (the cut goes through a plane of La₂O₅, and leaves it partly filled, with LaO₂), which ranks 0.06 J/m² behind: valence offset +0.25 eV, conduction offset −1.99 eV, dipole −0.10 eV and work of separation 0.38 J/m², with a bare ionisation energy of 6.12 eV for LaFeO₃ and S–O nearest across (its joined cell's furthest atom, of O, moved 0.44 Å)", "another pair of endings ties with the first, in this ranking or in the potential's alone, so its values could have come first"], "bonding": "shortest distance across 3.05 Å (S–O, the film's atom first); contacts within 1.17 times their covalent radii and 0.7 Å of both atoms' shortest: S–La 5.7 per nm² at 3.28–3.29 Å", "magnetism": ["bulk LaFeO₃ is antiferromagnetic, with 4.0 µB on Fe, which came lowest from 4 collinear starts in VASP's r²SCAN before it was relaxed, by 93 meV for each magnetic atom; longer and non-collinear orders weren't tried, and the real crystal's may differ", "in our DFT code's spheres, which differ from VASP's, its magnetic atoms nearest the interface have 3.4 to 3.6 µB on Fe, against 3.4 to 3.6 µB on Fe at the bare face; inside the slab they have 3.8 µB on Fe", "LaFeO₃'s cells are counted as magnetic ones, and its slab's moments needn't cancel", "LaFeO₃'s edges leave out spin–orbit coupling", "with spins started as in the bulk, the joined cell has 0.0 µB, and its parts 0.0"], "moments_of_the_structures_atoms_bohr_magnetons": [-0.2, -0.17, -0.01, -0.22, -3.39, -3.56, -0.09, -0.0, -0.08, -0.06, 0.05, -0.0, -0.0, -0.08, 3.73, 3.71, 0.01, -0.0, -0.0, -0.01, 0.01, -0.01, 0.0, -0.02, -3.75, -3.76, 0.0, -0.0, 0.01, 0.01, -0.0, 0.0, -0.0, 0.01, 3.78, 3.78, 0.0, 0.0, -0.0, -0.0, 0.01, 0.0, 0.0, -0.01, -3.78, -3.79, -0.0, -0.0, -0.01, -0.0, -0.01, -0.0, 0.0, 0.0, 3.77, 3.78, 0.03, -0.0, 0.0, -0.01, 0.02, 0.01, -0.0, -0.01, -3.75, -3.71, 0.1, 0.0, -0.01, -0.03, 0.07, 0.1, 0.0, 0.07, 3.4, 3.59, 0.2, 0.01, 0.17, 0.19, -0.0, 0.0, -0.0, -0.0, 0.0, 0.0, 0.0, 0.0, 0.0, 0.0, 0.0, 0.0, 0.0, 0.0, -0.0, 0.0, 0.0, 0.0, 0.0, 0.0, 0.0, 0.0, 0.0, 0.0, -0.0, -0.0, -0.0, -0.0, 0.0, 0.0, 0.0, 0.0, 0.0, 0.0, 0.0, 0.0, 0.0, -0.0, -0.0, -0.0, 0.0, 0.0, 0.0, 0.0, 0.0, 0.0, 0.0, 0.0, -0.0, 0.0, -0.0, 0.0, 0.0, 0.0, 0.0, 0.0, 0.0, 0.0, 0.0, 0.0, -0.0, 0.0, -0.0, 0.0, 0.0, 0.0, 0.0, 0.0, 0.0, 0.0, 0.0, 0.0], "structure": {"cell_A": [[5.533, 0.0, 0.0], [0.0, 9.585, 0.0], [0.0, 0.0, 56.0]], "symbols": "O O La O Fe Fe O La O O O O La O Fe Fe O La O O O O La O Fe Fe O La O O O O La O Fe Fe O La O O O O La O Fe Fe O La O O O O La O Fe Fe O La O O O O La O Fe Fe O La O O O O La O Fe Fe O La O O S Mo S S Mo S S Mo S S Mo S S Mo S S Mo S S Mo S S Mo S S Mo S S Mo S S Mo S S Mo S S Mo S S Mo S S Mo S S Mo S S Mo S S Mo S S Mo S S Mo S S Mo S S Mo S S Mo S S Mo S", "substrate_atoms": 80, "positions_from_the_learned_potential_A": [[0.41, 5.01, 7.01], [3.65, 6.92, 7.21], [2.68, 4.85, 7.11], [3.78, 2.69, 7.15], [2.76, 1.72, 8.27], [5.28, 6.37, 8.06], [1.38, 0.6, 8.67], [2.79, 8.09, 9.09], [2.19, 3.29, 9.19], [4.27, 5.21, 9.24], [1.57, 6.03, 9.21], [5.24, 7.93, 9.21], [5.37, 3.13, 9.13], [4.04, 0.96, 9.43], [0.06, 0.04, 10.18], [2.69, 4.83, 10.32], [1.53, 8.72, 11.11], [0.03, 6.52, 11.27], [0.39, 1.68, 11.27], [3.94, 3.67, 11.38], [1.19, 4.4, 11.49], [3.14, 6.41, 11.44], [2.8, 1.53, 11.56], [4.3, 8.96, 11.65], [2.77, 8.02, 12.5], [0.0, 3.22, 12.5], [1.21, 7.07, 13.3], [2.73, 4.91, 13.49], [2.35, 0.07, 13.57], [4.33, 2.06, 13.6], [1.56, 2.78, 13.66], [5.12, 4.77, 13.69], [5.5, 9.51, 13.76], [3.97, 7.36, 13.96], [0.0, 6.41, 14.76], [2.77, 1.62, 14.76], [1.56, 5.46, 15.56], [0.04, 3.31, 15.75], [0.41, 8.05, 15.83], [3.97, 0.46, 15.86], [1.21, 1.18, 15.92], [3.18, 3.17, 15.95], [2.8, 7.91, 16.02], [4.33, 5.76, 16.22], [2.77, 4.81, 17.02], [0.0, 0.02, 17.02], [1.21, 3.86, 17.82], [2.73, 1.71, 18.02], [2.35, 6.45, 18.09], [4.33, 8.44, 18.12], [1.56, 9.16, 18.18], [5.12, 1.57, 18.21], [5.5, 6.31, 18.29], [3.97, 4.16, 18.48], [5.53, 3.19, 19.27], [2.75, 8.0, 19.31], [1.53, 2.26, 20.12], [0.03, 0.1, 20.24], [0.36, 4.8, 20.32], [3.95, 6.81, 20.29], [1.15, 7.55, 20.37], [3.16, 9.54, 20.51], [2.79, 4.69, 20.5], [4.29, 2.49, 20.66], [2.83, 1.59, 21.6], [5.45, 6.39, 21.46], [1.27, 0.68, 22.35], [2.61, 8.07, 22.7], [2.47, 3.29, 22.55], [4.33, 5.18, 22.56], [1.5, 6.0, 22.49], [4.97, 7.95, 22.56], [0.03, 3.15, 22.69], [4.14, 1.04, 23.12], [5.52, 9.51, 23.52], [2.53, 4.89, 23.68], [1.02, 8.52, 24.61], [5.46, 6.38, 24.73], [0.93, 4.32, 24.55], [3.17, 6.35, 24.64], [4.55, 1.59, 48.99], [2.7, 1.59, 47.44], [4.55, 1.59, 45.89], [5.47, 9.57, 42.86], [3.62, 9.57, 41.31], [5.47, 9.57, 39.76], [3.62, 9.57, 36.65], [4.55, 1.59, 35.1], [3.62, 9.57, 33.55], [4.55, 1.59, 30.53], [2.7, 1.59, 28.98], [4.55, 1.59, 27.42], [4.55, 4.78, 48.99], [2.7, 4.78, 47.44], [4.55, 4.78, 45.89], [5.47, 3.18, 42.86], [3.62, 3.18, 41.31], [5.47, 3.18, 39.76], [3.62, 3.18, 36.65], [4.55, 4.78, 35.1], [3.62, 3.18, 33.55], [4.54, 4.78, 30.52], [2.69, 4.77, 28.98], [4.54, 4.78, 27.43], [1.78, 3.18, 48.99], [5.47, 3.18, 47.44], [1.78, 3.19, 45.89], [2.7, 1.59, 42.86], [0.86, 1.59, 41.31], [2.7, 1.59, 39.76], [0.86, 1.59, 36.65], [1.78, 3.18, 35.1], [0.86, 1.59, 33.55], [1.78, 3.19, 30.53], [5.48, 3.18, 28.97], [1.79, 3.18, 27.43], [4.55, 7.98, 48.99], [2.7, 7.98, 47.44], [4.55, 7.98, 45.89], [5.47, 6.38, 42.86], [3.62, 6.38, 41.31], [5.47, 6.38, 39.76], [3.62, 6.38, 36.65], [4.55, 7.98, 35.1], [3.62, 6.38, 33.55], [4.54, 7.99, 30.52], [2.69, 7.99, 28.98], [4.54, 7.99, 27.44], [1.78, 6.38, 48.99], [5.47, 6.38, 47.44], [1.78, 6.38, 45.89], [2.7, 4.78, 42.86], [0.86, 4.78, 41.31], [2.7, 4.78, 39.76], [0.86, 4.78, 36.65], [1.78, 6.38, 35.1], [0.86, 4.78, 33.55], [1.77, 6.38, 30.53], [5.46, 6.38, 28.98], [1.77, 6.38, 27.44], [1.78, 9.57, 48.99], [5.47, 9.57, 47.44], [1.78, 9.58, 45.89], [2.7, 7.98, 42.86], [0.86, 7.98, 41.31], [2.7, 7.98, 39.76], [0.86, 7.98, 36.65], [1.78, 9.57, 35.1], [0.86, 7.98, 33.55], [1.78, 9.58, 30.53], [5.48, 9.59, 28.97], [1.79, 0.01, 27.43]], "relaxed_positions_A": [[0.41, 5.01, 7.01], [3.65, 6.92, 7.21], [2.68, 4.85, 7.11], [3.78, 2.69, 7.15], [2.76, 1.72, 8.27], [5.28, 6.37, 8.06], [1.38, 0.6, 8.67], [2.79, 8.09, 9.09], [2.19, 3.29, 9.19], [4.27, 5.21, 9.24], [1.57, 6.03, 9.21], [5.24, 7.93, 9.21], [5.37, 3.13, 9.13], [4.04, 0.96, 9.43], [0.06, 0.04, 10.18], [2.69, 4.83, 10.32], [1.53, 8.72, 11.11], [0.03, 6.52, 11.27], [0.39, 1.68, 11.27], [3.94, 3.67, 11.38], [1.19, 4.4, 11.49], [3.14, 6.41, 11.44], [2.8, 1.53, 11.56], [4.3, 8.96, 11.65], [2.77, 8.02, 12.5], [0.0, 3.22, 12.5], [1.21, 7.07, 13.3], [2.73, 4.91, 13.49], [2.35, 0.07, 13.57], [4.33, 2.06, 13.6], [1.56, 2.78, 13.66], [5.12, 4.77, 13.69], [5.5, 9.51, 13.76], [3.97, 7.36, 13.96], [0.0, 6.41, 14.76], [2.77, 1.62, 14.76], [1.56, 5.46, 15.56], [0.04, 3.31, 15.75], [0.41, 8.05, 15.83], [3.97, 0.46, 15.86], [1.21, 1.18, 15.92], [3.18, 3.17, 15.95], [2.8, 7.91, 16.02], [4.33, 5.76, 16.22], [2.77, 4.81, 17.02], [0.0, 0.02, 17.02], [1.21, 3.86, 17.82], [2.73, 1.71, 18.02], [2.35, 6.45, 18.09], [4.33, 8.44, 18.12], [1.56, 9.16, 18.18], [5.12, 1.57, 18.21], [5.5, 6.31, 18.29], [3.97, 4.16, 18.48], [5.54, 3.19, 19.27], [2.76, 8.0, 19.32], [1.56, 2.24, 20.12], [0.03, 0.11, 20.23], [0.38, 4.81, 20.35], [3.94, 6.79, 20.33], [1.15, 7.56, 20.41], [3.18, 9.52, 20.56], [2.79, 4.67, 20.51], [4.33, 2.49, 20.71], [2.84, 1.59, 21.65], [5.45, 6.38, 21.48], [1.23, 0.66, 22.38], [2.61, 8.09, 22.71], [2.43, 3.31, 22.55], [4.35, 5.16, 22.64], [1.52, 6.0, 22.55], [4.98, 7.95, 22.63], [0.04, 3.12, 22.74], [4.09, 1.04, 23.14], [5.5, 9.52, 23.59], [2.56, 4.9, 23.74], [1.03, 8.52, 24.66], [5.47, 6.4, 24.72], [0.94, 4.32, 24.61], [3.17, 6.41, 24.68], [4.55, 1.59, 49.04], [2.7, 1.59, 47.48], [4.55, 1.59, 45.94], [5.47, 9.58, 42.9], [3.62, 9.58, 41.35], [5.47, 9.58, 39.8], [3.62, 9.58, 36.69], [4.54, 1.59, 35.14], [3.62, 9.58, 33.59], [4.55, 1.59, 30.52], [2.7, 1.59, 28.98], [4.55, 1.59, 27.41], [4.55, 4.78, 49.04], [2.7, 4.78, 47.48], [4.55, 4.79, 45.94], [5.47, 3.18, 42.9], [3.62, 3.19, 41.35], [5.47, 3.19, 39.8], [3.62, 3.18, 36.69], [4.54, 4.78, 35.14], [3.62, 3.19, 33.59], [4.54, 4.78, 30.51], [2.69, 4.78, 28.97], [4.54, 4.77, 27.42], [1.78, 3.19, 49.04], [5.47, 3.19, 47.48], [1.78, 3.19, 45.94], [2.7, 1.59, 42.9], [0.85, 1.59, 41.35], [2.7, 1.59, 39.8], [0.85, 1.59, 36.69], [1.78, 3.19, 35.14], [0.86, 1.59, 33.59], [1.78, 3.19, 30.52], [5.48, 3.18, 28.96], [1.78, 3.18, 27.42], [4.55, 7.98, 49.04], [2.7, 7.98, 47.48], [4.55, 7.98, 45.94], [5.47, 6.38, 42.9], [3.62, 6.38, 41.35], [5.47, 6.38, 39.8], [3.62, 6.38, 36.69], [4.54, 7.98, 35.14], [3.62, 6.38, 33.59], [4.54, 7.99, 30.51], [2.69, 7.99, 28.97], [4.53, 8.0, 27.42], [1.78, 6.38, 49.04], [5.47, 6.38, 47.48], [1.78, 6.38, 45.94], [2.7, 4.78, 42.9], [0.85, 4.78, 41.35], [2.7, 4.78, 39.8], [0.85, 4.78, 36.69], [1.78, 6.38, 35.14], [0.86, 4.78, 33.59], [1.77, 6.38, 30.52], [5.46, 6.38, 28.97], [1.77, 6.39, 27.43], [1.78, 9.58, 49.04], [5.47, 9.58, 47.48], [1.78, 9.58, 45.94], [2.7, 7.98, 42.9], [0.85, 7.98, 41.35], [2.7, 7.98, 39.8], [0.85, 7.98, 36.69], [1.78, 9.58, 35.14], [0.86, 7.98, 33.59], [1.78, 9.58, 30.52], [5.48, 9.59, 28.97], [1.79, 0.01, 27.42]], "largest_force_eV_per_A": 0.053}, "notes_on_the_results": {"warnings": ["LaFeO₃'s bare levels, and so the dipole, are those of its partly filled plane, and may be far from a real surface's. So may the line-up, where the crystals hardly bond."]}, "run_times": ["structure search with the learned potential PET-MAD and D3 (152 atoms): 373 s on 16 vCPUs (AMD EPYC).", "r²SCAN+rVV10 potentials and edges of a bulk crystal in our DFT code, 2 runs (3 to 20 atoms): 9 to 11 s each on 16 vCPUs (AMD EPYC).", "HSE06 band edges of a bulk crystal in our DFT code, 2 runs (3 to 20 atoms): 17 to 29 s each on 16 vCPUs (AMD EPYC).", "r²SCAN+rVV10 relaxation of a slab in our DFT code, 7 runs (72 to 152 atoms): 31 to 3,306 s each on 16 vCPUs (AMD EPYC, Intel Xeon).", "r²SCAN+rVV10 single point of a slab in our DFT code, 7 runs (72 to 152 atoms): 33 to 830 s each on 16 vCPUs (Intel Xeon)."]}